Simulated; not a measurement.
{"series": "The 180° wall on (010), with the tetragonal pattern reversed and the polar layers in register, which is locally Pbca, moving so that the threefold oxygens pass through the cations' plane, into the next tetrahedron along c, in Hf₀.₅Zr₀.₅O₂ (ordered, in planes that alternate along c), on its own relaxed lattice, with a defect at (0, 0, 0) and (−0.25, −0.25, −0.25) of the non-polar parent's cell, in a supercell of 168 sites", "what_changes": "the defect", "about": "These values are gathered from the members' own records, and the series may have further members that aren't given here. A pair of members is compared in the methods that have both. The methods disagree on it if two put it in opposite orders, each by more than any stated margin, and it's otherwise too close to tell if one is within that margin. Signs are counted likewise. A percentage is null where the mean size is within the margin. Agreement between methods doesn't show that they're right.", "quantities": [{"quantity": "the defect's binding energy to the wall, in eV", "methods_and_checks": ["Plane-wave PAW DFT at 0 K in the DFT code. The structures are r²SCAN+rVV10's, and the other methods are single points on those, scaled to their own lattices. No measured binding energy was found. In cells of 1.5 to 2.25 times the area, those of 54 cases in wurtzites changed on average by 7% of their mean size (one more took another form), three in PbTiO₃ by 27% and nine in HfO₂ by 23%."], "members": [{"member": "La in place of Hf paired with a vacancy of O, with a charge of +1", "r²SCAN+rVV10": -0.02, "r²SCAN": -0.02, "PBEsol": -0.019, "LDA": -0.018, "HSE06": -0.021}, {"member": "Y in place of Hf paired with a vacancy of O, with a charge of +1", "r²SCAN+rVV10": -0.013, "r²SCAN": -0.013, "PBEsol": -0.012, "LDA": -0.013, "HSE06": -0.012}], "agreement": {"margin": 0.02, "all methods": {"on_each_member's_sign": {"agree": 0, "disagree": 0, "too_close_to_tell": 2}, "on_each_pair's_order": {"agree": 0, "disagree": 0, "too_close_to_tell": 1}}, "r²SCAN against r²SCAN+rVV10": {"on_each_member's_sign": {"agree": 0, "disagree": 0, "too_close_to_tell": 2}, "on_each_pair's_order": {"agree": 0, "disagree": 0, "too_close_to_tell": 1}, "mean_difference": 0.0, "mean_absolute_difference_as_percent_of_the_mean_size": null, "mean_absolute_difference_in_changes_between_members_as_percent_of_their_mean_size": null}, "PBEsol against r²SCAN+rVV10": {"on_each_member's_sign": {"agree": 0, "disagree": 0, "too_close_to_tell": 2}, "on_each_pair's_order": {"agree": 0, "disagree": 0, "too_close_to_tell": 1}, "mean_difference": 0.001, "mean_absolute_difference_as_percent_of_the_mean_size": null, "mean_absolute_difference_in_changes_between_members_as_percent_of_their_mean_size": null}, "LDA against r²SCAN+rVV10": {"on_each_member's_sign": {"agree": 0, "disagree": 0, "too_close_to_tell": 2}, "on_each_pair's_order": {"agree": 0, "disagree": 0, "too_close_to_tell": 1}, "mean_difference": 0.001, "mean_absolute_difference_as_percent_of_the_mean_size": null, "mean_absolute_difference_in_changes_between_members_as_percent_of_their_mean_size": null}, "HSE06 against r²SCAN+rVV10": {"on_each_member's_sign": {"agree": 0, "disagree": 0, "too_close_to_tell": 2}, "on_each_pair's_order": {"agree": 0, "disagree": 0, "too_close_to_tell": 1}, "mean_difference": 0.0, "mean_absolute_difference_as_percent_of_the_mean_size": null, "mean_absolute_difference_in_changes_between_members_as_percent_of_their_mean_size": null}}}, {"quantity": "the highest climb to pass the defect, in the harder direction, less the clean wall's barrier, in eV", "methods_and_checks": ["Plane-wave PAW DFT at 0 K in the DFT code. The structures are r²SCAN+rVV10's, and the other methods are single points on those, scaled to their own lattices. These barriers are for a periodic cell, and none has been checked against a measurement. In AlN eight defects' effects on one changed by 100% of their mean size, on average, in a cell of twice the area."], "members": [{"member": "La in place of Hf paired with a vacancy of O, with a charge of +1", "note": "Switching carries one part of the defect along, and a wall that leaves it behind wasn't calculated.", "r²SCAN+rVV10": 1.326, "r²SCAN": 1.29, "PBEsol": 1.195, "LDA": 1.313, "HSE06": 1.307}, {"member": "Y in place of Hf paired with a vacancy of O, with a charge of +1", "note": "Band 2 has more humps than its images resolve, so a lower form or path may have been missed. Band 2 has a well on its way. Between its images the highest climbs, upwards and downwards, are 1.00 and 1.36 eV in r²SCAN+rVV10, while the other values count only its top and its ends. Switching carries one part of the defect along, and a wall that leaves it behind wasn't calculated.", "r²SCAN+rVV10": 0.855, "r²SCAN": 0.811, "PBEsol": 0.73, "LDA": 0.822, "HSE06": 0.821}], "agreement": {"margin": 0.02, "all methods": {"on_each_member's_sign": {"agree": 2, "disagree": 0}, "on_each_pair's_order": {"agree": 1, "disagree": 0}}, "r²SCAN against r²SCAN+rVV10": {"on_each_member's_sign": {"agree": 2, "disagree": 0}, "on_each_pair's_order": {"agree": 1, "disagree": 0}, "mean_difference": -0.04, "mean_absolute_difference_as_percent_of_the_mean_size": 3.7, "mean_absolute_difference_in_changes_between_members_as_percent_of_their_mean_size": 1.7}, "PBEsol against r²SCAN+rVV10": {"on_each_member's_sign": {"agree": 2, "disagree": 0}, "on_each_pair's_order": {"agree": 1, "disagree": 0}, "mean_difference": -0.128, "mean_absolute_difference_as_percent_of_the_mean_size": 11.7, "mean_absolute_difference_in_changes_between_members_as_percent_of_their_mean_size": 1.3}, "LDA against r²SCAN+rVV10": {"on_each_member's_sign": {"agree": 2, "disagree": 0}, "on_each_pair's_order": {"agree": 1, "disagree": 0}, "mean_difference": -0.023, "mean_absolute_difference_as_percent_of_the_mean_size": 2.1, "mean_absolute_difference_in_changes_between_members_as_percent_of_their_mean_size": 4.2}, "HSE06 against r²SCAN+rVV10": {"on_each_member's_sign": {"agree": 2, "disagree": 0}, "on_each_pair's_order": {"agree": 1, "disagree": 0}, "mean_difference": -0.0265, "mean_absolute_difference_as_percent_of_the_mean_size": 2.4, "mean_absolute_difference_in_changes_between_members_as_percent_of_their_mean_size": 3.2}}}]}